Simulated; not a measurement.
{"formula": "LaRh3As", "space_group": "I4mm", "property": "orbital make-up of the electronic states", "method": {"name": "r²SCAN, with Löwdin's projections of the states", "program": "our DFT code", "known_error": "In our tests on 61 crystals, our DFT code and VASP agreed within 0.05 eV on a centre and 1 point on a share nine times in ten, but another choice of orbitals often changes a share by 10 to 60% of itself, and typically moves a centre by 0.1 eV, or by 0.3 for an early metal's d and 0.7 for a metal's p."}, "notes": ["Our DFT code projects the states on free atoms' orbitals, made orthogonal by Löwdin's method, and our own script averages over energy, so counts and shares are approximate.", "A shell's centre is the mean energy of the middle 80% of its filled states, over all its element's atoms, and its marks are the means around their 10% and 90% points. Its count includes its share of the bonds, so a formally empty shell has one too.", "Energies are from the Fermi level, and states are counted down to −12 eV, or −17 for La 5d, As 4s and As 4p. A shell may have gaps between its marks, so its centre is a mean and needn't be a level. Weight in a distant band can pull a mark far out, and the centre too.", "Densities of states are of both spins, and are converged to about 5%, except beside narrow peaks and in dips. Those at the Fermi level are averaged over about 0.1 eV, so beside a steep edge they take in its tail.", "The rest of the states lies in shells that aren't named, such as most elements' outer s, or in no orbital, as between the atoms. Most metals' empty p shells aren't projected on, so their neighbours' counts and shares take in part of that weight.", "The d shell of La is wide enough to take in part of the neighbours' states, so its weight in the filled states and at the Fermi level can be too high.", "The f shell of La is empty in the free atom, so its count is mixed in from other states, and its weight in the filled states and at the Fermi level depends much on the projection."], "values": {"filled_shells": {"La 5d": {"electrons_per_atom": 2.0, "centre_eV": -2.58, "lower_mark_eV": -6.7, "upper_mark_eV": -0.6}, "La 4f": {"electrons_per_atom": 0.2, "centre_eV": -1.56, "lower_mark_eV": -3.9, "upper_mark_eV": -0.2}, "Rh 4d": {"electrons_per_atom": 8.3, "centre_eV": -2.27, "lower_mark_eV": -4.3, "upper_mark_eV": -0.6}, "As 4s": {"electrons_per_atom": 1.5, "centre_eV": -12.12, "lower_mark_eV": -12.4, "upper_mark_eV": -9.0}, "As 4p": {"electrons_per_atom": 3.3, "centre_eV": -4.63, "lower_mark_eV": -5.7, "upper_mark_eV": -1.6}}, "states_at_the_fermi_level_per_eV_per_atom": 0.54, "mean_states_per_eV_per_atom_in_ranges_from_the_fermi_level": {"−1.5 to 0 eV": 1.32, "−0.3 to 0 eV": 0.94, "0 to 0.3 eV": 0.43, "0 to 1.5 eV": 0.51}, "shares_at_the_fermi_level_percent": {"Rh 4d": 67, "As 4p": 9, "La 5d": 7, "La 4f": 2, "As 4s": 1, "the rest": 13}, "states_at_the_fermi_level_per_eV_per_atom_of_its_element": {"La 5d": 0.2, "La 4f": 0.066, "Rh 4d": 0.61, "As 4s": 0.039, "As 4p": 0.25}}, "structure": {"cell": {"a": 4.112, "c": 10.771}, "sites": [["La", "2a", 0, 0, 0], ["Rh", "2a", 0, 0, 0.421], ["Rh", "4b", 0, 0.5, 0.2551], ["As", "2a", 0, 0, 0.6394]], "relaxed_in": "r²SCAN", "starting_structure": "a guess, made by putting other elements into another crystal's structure, and relaxing or resizing it with learned potentials"}, "ground_state": {"method": "r²SCAN", "program": "our DFT code", "energy_above_hull_meV_per_atom": 15, "magnetic_order": "none"}, "notes_on_the_results": {"notes": ["Within 1.5 eV of the Fermi level the density of states, per eV and atom and averaged over about 0.1 eV, is highest (1.86) at −0.90 eV. Within 1.5 eV of the Fermi level it is lowest (0.37) at +0.65 eV."]}, "run_times": {"this_property": ["Our DFT code, r²SCAN single point with density of states (5 atoms, 9×9×9 k-mesh, 17×17×17 k-mesh for the density of states): 73 s on 4 vCPUs (AMD EPYC)."]}}